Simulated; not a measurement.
{"series": "Adsorption of water and the alcohols, ROH, on bare NiO(100)", "what_changes": "the group R", "about": "These values are gathered from the members' own records, and the series may have further members that aren't given here. A pair of members is compared in the methods that have both. The methods disagree on it if two put it in opposite orders, each by more than any stated margin, and it's otherwise too close to tell if one is within that margin. Signs are counted likewise. A percentage is null where the mean size is within the margin. Agreement between methods doesn't show that they're right.", "quantities": [{"quantity": "adsorption energy, in eV", "methods_and_checks": ["Plane-wave PAW DFT, with one adsorbate in a periodic slab's cell. A learned potential proposed the poses, r²SCAN+rVV10 relaxed the best, and the other functionals took its lowest structure, which they relaxed again on metals and left as it was elsewhere, so another form may be lower in them. Each value is for the lowest structure found in which the adsorbate stays whole, counted from the clean slab and the free adsorbate, and is negative for binding. A member that reacted in every start, or in effect in its lowest structure, is missing. Reactions weren't searched for and no barrier was calculated, so a member with no remark on a lower product may be only metastable too. Members can also differ in their cell, as each one's coverage shows, and unlike surfaces in their slab's thickness and in how fully they're ended."], "members": [{"member": "H2O", "note": "0.7 per nm²; O bonded to the surface's Ni at 2.11 Å; its class is unchecked against measurements", "r²SCAN+rVV10": -0.74, "rev-vdW-DF2": -0.6, "RPBE-D3": -0.54, "HSE06-D3": -0.61}, {"member": "MeOH", "note": "0.7 per nm²; O bonded to the surface's Ni at 2.08 Å; its class is unchecked against measurements", "r²SCAN+rVV10": -0.87, "rev-vdW-DF2": -0.73, "RPBE-D3": -0.65, "HSE06-D3": -0.73}, {"member": "EtOH", "note": "0.7 per nm²; O bonded to the surface's Ni at 2.10 Å, hydrogen-bonded; its class is unchecked against measurements", "r²SCAN+rVV10": -0.96, "rev-vdW-DF2": -0.81, "RPBE-D3": -0.77, "HSE06-D3": -0.83}], "agreement": {"margin": 0.05, "all methods": {"on_each_member's_sign": {"agree": 3, "disagree": 0}, "on_each_pair's_order": {"agree": 3, "disagree": 0}}, "rev-vdW-DF2 against r²SCAN+rVV10": {"on_each_member's_sign": {"agree": 3, "disagree": 0}, "on_each_pair's_order": {"agree": 3, "disagree": 0}, "mean_difference": 0.143, "mean_absolute_difference_as_percent_of_the_mean_size": 16.7, "mean_absolute_difference_in_changes_between_members_as_percent_of_their_mean_size": 4.5}, "RPBE-D3 against r²SCAN+rVV10": {"on_each_member's_sign": {"agree": 3, "disagree": 0}, "on_each_pair's_order": {"agree": 3, "disagree": 0}, "mean_difference": 0.203, "mean_absolute_difference_as_percent_of_the_mean_size": 23.7, "mean_absolute_difference_in_changes_between_members_as_percent_of_their_mean_size": 13.6}, "HSE06-D3 against r²SCAN+rVV10": {"on_each_member's_sign": {"agree": 3, "disagree": 0}, "on_each_pair's_order": {"agree": 3, "disagree": 0}, "mean_difference": 0.133, "mean_absolute_difference_as_percent_of_the_mean_size": 15.6, "mean_absolute_difference_in_changes_between_members_as_percent_of_their_mean_size": 4.5}}}]}